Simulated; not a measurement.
{"formula": "YSbF8", "space_group": "P2_1/m", "property": "infrared spectrum", "method": {"name": "r²SCAN, from the harmonic vibrations at Γ and the Born charges", "program": "dft", "known_error": "In our tests of r²SCAN on 200 measured infrared and Raman lines of 41 crystals, half of the frequencies were within 1.6% and nine in ten within 7%, soft ones worst, but no intensity was compared with a measurement."}, "notes": ["By symmetry, the optical modes are 18Ag + 12Bg, seen in Raman spectra alone; and 11Au + 16Bu, seen in infrared spectra alone.", "Only a few kinds of bond are examined in naming a mode's motion, so it may also stretch others.", "The lines are at their harmonic, transverse frequencies. Stability away from Γ wasn't calculated. Intensities are areas, averaged over directions and for a mole of the formula as it's written. A relative one has the largest as 100, and is null where symmetry forbids the line. Brackets give the direction of the field that is absorbed. Only the main shares of the kinetic energy are given.", "The values leave out spin–orbit coupling.", "The remaining notes are on the crystal's structure and ground state.", "The gap of a halide in r²SCAN is typically 25 to 35% too narrow, by our tests."], "caution": "Some of these results are doubtful; see the notes after them.", "structure": {"cell": {"a": 6.247, "b": 6.484, "c": 6.937, "beta": 105.78}, "sites": [["Y", "2e", 0.0824, 0.25, 0.4239], ["Sb", "2e", 0.698, 0.25, 0.8095], ["F", "2e", 0.459, 0.25, 0.9197], ["F", "2e", 0.4968, 0.25, 0.5494], ["F", "2e", 0.887, 0.25, 0.0783], ["F", "2e", 0.9689, 0.25, 0.733], ["F", "4f", 0.1949, 0.5294, 0.5999], ["F", "4f", 0.2749, 0.0414, 0.2087]], "relaxed_in": "r²SCAN", "starting_structure": "a guess, made by putting other elements into another crystal's structure, and relaxing or resizing it with learned potentials"}, "values": {"infrared_active_lines": 27, "strongest_line_cm-1": 616, "its_intensity_km_per_mol": 330, "total_intensity_km_per_mol": 2361, "highest_polar_longitudinal_frequency_cm-1": 722, "lines": [{"frequency_cm-1": 66, "symmetry": "Bg", "relative_intensity": null, "raman_active": true, "kinetic_energy": "F 85%, Sb 15%", "motion": "turns SbF₆ groups"}, {"frequency_cm-1": 84, "symmetry": "Bg", "relative_intensity": null, "raman_active": true, "kinetic_energy": "F 70%, Sb 30%"}, {"frequency_cm-1": 84, "symmetry": "Ag", "relative_intensity": null, "raman_active": true, "kinetic_energy": "Sb 42%, F 33%, Y 25%", "motion": "shifts SbF₆ groups"}, {"frequency_cm-1": 90, "symmetry": "Bu (⊥ b)", "relative_intensity": 4, "raman_active": false, "kinetic_energy": "F 67%, Y 25%"}, {"frequency_cm-1": 91, "symmetry": "Ag", "relative_intensity": null, "raman_active": true, "kinetic_energy": "F 50%, Sb 47%", "motion": "shifts SbF₆ groups"}, {"frequency_cm-1": 93, "symmetry": "Au (∥ b)", "relative_intensity": 5, "raman_active": false, "kinetic_energy": "F 88%", "motion": "turns SbF₆ groups"}, {"frequency_cm-1": 103, "symmetry": "Au (∥ b)", "relative_intensity": 12, "raman_active": false, "kinetic_energy": "F 57%, Y 36%"}, {"frequency_cm-1": 110, "symmetry": "Bg", "relative_intensity": null, "raman_active": true, "kinetic_energy": "F 90%", "motion": "turns SbF₆ groups"}, {"frequency_cm-1": 115, "symmetry": "Ag", "relative_intensity": null, "raman_active": true, "kinetic_energy": "F 85%"}, {"frequency_cm-1": 133, "symmetry": "Ag", "relative_intensity": null, "raman_active": true, "kinetic_energy": "Y 52%, F 42%"}, {"frequency_cm-1": 137, "symmetry": "Bu (⊥ b)", "relative_intensity": 2, "raman_active": false, "kinetic_energy": "F 39%, Y 38%, Sb 23%"}, {"frequency_cm-1": 142, "symmetry": "Au (∥ b)", "relative_intensity": 0, "raman_active": false, "kinetic_energy": "F 94%"}, {"frequency_cm-1": 159, "symmetry": "Au (∥ b)", "relative_intensity": 0, "raman_active": false, "kinetic_energy": "F 88%", "motion": "turns SbF₆ groups"}, {"frequency_cm-1": 167, "symmetry": "Ag", "relative_intensity": null, "raman_active": true, "kinetic_energy": "Y 87%"}, {"frequency_cm-1": 173, "symmetry": "Bu (⊥ b)", "relative_intensity": 3, "raman_active": false, "kinetic_energy": "F 80%"}, {"frequency_cm-1": 173, "symmetry": "Bg", "relative_intensity": null, "raman_active": true, "kinetic_energy": "F 98%", "motion": "bends SbF₆ groups"}, {"frequency_cm-1": 179, "symmetry": "Ag", "relative_intensity": null, "raman_active": true, "kinetic_energy": "F 90%"}, {"frequency_cm-1": 186, "symmetry": "Bu (⊥ b)", "relative_intensity": 45, "raman_active": false, "kinetic_energy": "F 69%, Y 30%"}, {"frequency_cm-1": 191, "symmetry": "Bg", "relative_intensity": null, "raman_active": true, "kinetic_energy": "F 92%"}, {"frequency_cm-1": 207, "symmetry": "Au (∥ b)", "relative_intensity": 18, "raman_active": false, "kinetic_energy": "F 94%"}, {"frequency_cm-1": 218, "symmetry": "Bg", "relative_intensity": null, "raman_active": true, "kinetic_energy": "Y 58%, F 37%"}, {"frequency_cm-1": 218, "symmetry": "Ag", "relative_intensity": null, "raman_active": true, "kinetic_energy": "F 91%", "motion": "bends SbF₆ groups"}, {"frequency_cm-1": 229, "symmetry": "Bu (⊥ b)", "relative_intensity": 57, "raman_active": false, "kinetic_energy": "F 81%", "motion": "bends SbF₆ groups"}, {"frequency_cm-1": 232, "symmetry": "Ag", "relative_intensity": null, "raman_active": true, "kinetic_energy": "F 94%", "motion": "bends SbF₆ groups"}, {"frequency_cm-1": 236, "symmetry": "Bu (⊥ b)", "relative_intensity": 7, "raman_active": false, "kinetic_energy": "F 96%", "motion": "bends SbF₆ groups"}, {"frequency_cm-1": 250, "symmetry": "Au (∥ b)", "relative_intensity": 24, "raman_active": false, "kinetic_energy": "F 85%", "motion": "bends SbF₆ groups"}, {"frequency_cm-1": 257, "symmetry": "Au (∥ b)", "relative_intensity": 14, "raman_active": false, "kinetic_energy": "F 96%", "motion": "bends SbF₆ groups"}, {"frequency_cm-1": 269, "symmetry": "Bu (⊥ b)", "relative_intensity": 76, "raman_active": false, "kinetic_energy": "F 78%, Sb 18%", "motion": "bends SbF₆ groups"}, {"frequency_cm-1": 272, "symmetry": "Bg", "relative_intensity": null, "raman_active": true, "kinetic_energy": "F 93%", "motion": "bends SbF₆ groups"}, {"frequency_cm-1": 274, "symmetry": "Ag", "relative_intensity": null, "raman_active": true, "kinetic_energy": "F 85%", "motion": "bends SbF₆ groups"}, {"frequency_cm-1": 279, "symmetry": "Bg", "relative_intensity": null, "raman_active": true, "kinetic_energy": "F 90%", "motion": "bends SbF₆ groups"}, {"frequency_cm-1": 292, "symmetry": "Bu (⊥ b)", "relative_intensity": 7, "raman_active": false, "kinetic_energy": "F 88%", "motion": "bends SbF₆ groups"}, {"frequency_cm-1": 298, "symmetry": "Au (∥ b)", "relative_intensity": 3, "raman_active": false, "kinetic_energy": "F 98%"}, {"frequency_cm-1": 300, "symmetry": "Ag", "relative_intensity": null, "raman_active": true, "kinetic_energy": "F 80%, Sb 17%", "motion": "bends SbF₆ groups"}, {"frequency_cm-1": 314, "symmetry": "Bu (⊥ b)", "relative_intensity": 1, "raman_active": false, "kinetic_energy": "F 90%", "motion": "bends SbF₆ groups"}, {"frequency_cm-1": 316, "symmetry": "Ag", "relative_intensity": null, "raman_active": true, "kinetic_energy": "F 86%", "motion": "bends SbF₆ groups"}, {"frequency_cm-1": 326, "symmetry": "Au (∥ b)", "relative_intensity": 70, "raman_active": false, "kinetic_energy": "F 94%", "motion": "stretches Y–F"}, {"frequency_cm-1": 328, "symmetry": "Bg", "relative_intensity": null, "raman_active": true, "kinetic_energy": "F 92%", "motion": "bends SbF₆ groups"}, {"frequency_cm-1": 336, "symmetry": "Bg", "relative_intensity": null, "raman_active": true, "kinetic_energy": "F 88%", "motion": "stretches Y–F"}, {"frequency_cm-1": 345, "symmetry": "Au (∥ b)", "relative_intensity": 44, "raman_active": false, "kinetic_energy": "F 85%", "motion": "stretches Y–F"}, {"frequency_cm-1": 352, "symmetry": "Ag", "relative_intensity": null, "raman_active": true, "kinetic_energy": "F 95%", "motion": "stretches Y–F"}, {"frequency_cm-1": 370, "symmetry": "Bu (⊥ b)", "relative_intensity": 32, "raman_active": false, "kinetic_energy": "F 75%, Y 24%", "motion": "stretches Y–F"}, {"frequency_cm-1": 426, "symmetry": "Bg", "relative_intensity": null, "raman_active": true, "kinetic_energy": "F 87%", "motion": "stretches Y–F"}, {"frequency_cm-1": 430, "symmetry": "Ag", "relative_intensity": null, "raman_active": true, "kinetic_energy": "F 98%", "motion": "stretches Y–F"}, {"frequency_cm-1": 432, "symmetry": "Bu (⊥ b)", "relative_intensity": 15, "raman_active": false, "kinetic_energy": "F 95%", "motion": "stretches Y–F"}, {"frequency_cm-1": 536, "symmetry": "Ag", "relative_intensity": null, "raman_active": true, "kinetic_energy": "F 100%", "motion": "stretches Sb–F antisymmetrically"}, {"frequency_cm-1": 557, "symmetry": "Bu (⊥ b)", "relative_intensity": 16, "raman_active": false, "kinetic_energy": "F 98%", "motion": "stretches Sb–F antisymmetrically"}, {"frequency_cm-1": 563, "symmetry": "Ag", "relative_intensity": null, "raman_active": true, "kinetic_energy": "F 98%", "motion": "stretches Sb–F antisymmetrically"}, {"frequency_cm-1": 592, "symmetry": "Bu (⊥ b)", "relative_intensity": 1, "raman_active": false, "kinetic_energy": "F 99%", "motion": "stretches Sb–F antisymmetrically"}, {"frequency_cm-1": 611, "symmetry": "Au (∥ b)", "relative_intensity": 85, "raman_active": false, "kinetic_energy": "F 79%, Sb 21%", "motion": "stretches Sb–F antisymmetrically"}, {"frequency_cm-1": 614, "symmetry": "Bg", "relative_intensity": null, "raman_active": true, "kinetic_energy": "F 78%, Sb 22%", "motion": "stretches Sb–F antisymmetrically"}, {"frequency_cm-1": 616, "symmetry": "Bu (⊥ b)", "relative_intensity": 100, "raman_active": false, "kinetic_energy": "F 81%, Sb 18%", "motion": "stretches Sb–F antisymmetrically"}, {"frequency_cm-1": 623, "symmetry": "Ag", "relative_intensity": null, "raman_active": true, "kinetic_energy": "F 80%, Sb 20%", "motion": "stretches Sb–F antisymmetrically"}, {"frequency_cm-1": 634, "symmetry": "Bu (⊥ b)", "relative_intensity": 24, "raman_active": false, "kinetic_energy": "F 97%", "motion": "stretches Sb–F"}, {"frequency_cm-1": 643, "symmetry": "Ag", "relative_intensity": null, "raman_active": true, "kinetic_energy": "F 98%", "motion": "stretches Sb–F symmetrically"}, {"frequency_cm-1": 694, "symmetry": "Bu (⊥ b)", "relative_intensity": 50, "raman_active": false, "kinetic_energy": "F 84%, Sb 16%", "motion": "stretches Sb–F antisymmetrically"}, {"frequency_cm-1": 697, "symmetry": "Ag", "relative_intensity": null, "raman_active": true, "kinetic_energy": "F 82%, Sb 18%", "motion": "stretches Sb–F antisymmetrically"}]}, "ground_state": {"method": "r²SCAN", "program": "dft", "energy_above_hull_meV_per_atom": 0, "magnetic_order": "none"}, "notes_on_the_results": {"notes": ["The second strongest line, at 611 cm⁻¹, is 85% as strong as the strongest, so a small error could make them change places.", "The Born charges, as means over directions and each element's atoms, are 3.73 for Y, 4.22 for Sb and −0.99 for F. A line's dipole needn't follow from the mean Born charges, since their principal values run from −1.99 to −0.59 for F."]}, "run_times": {"this_property": ["r²SCAN DFPT Γ-point phonons, permittivity and Born charges with their ground state (20 atoms, 36 k-points, further k-points of its own for the field's response): 24 s on 16 vCPUs (AMD EPYC)."]}}